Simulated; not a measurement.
{"series": "Pairs of Hf on a site of Al with a defect on a site of O in θ-Al2O3, at the charge -2", "what_changes": "the partner", "about": "These values are gathered from the members' own records, and the series may have further members that aren't given here. A pair of members is compared in the methods that have both. The methods disagree on it if two put it in opposite orders, each by more than any stated margin, and it's otherwise too close to tell if one is within that margin. Signs are counted likewise. A percentage is null where the mean size is within the margin. Agreement between methods doesn't show that they're right.", "quantities": [{"quantity": "the relaxation volume with the Fermi level tied to the valence band's edge, in Å³", "methods_and_checks": ["Plane-wave PAW DFT, from supercells' stresses, with each method on its own lattice. Against measurements, and as a share of their mean size, HSE06 missed the volumes of 12 dopants in Si, Ge, GaAs and diamond by 20% on average, the pressure shifts of 16 levels in Si, Ge, GaAs and InP by 19%, and the traceless dipoles of 6 defects in Si and diamond by 26%, with every clear sign right. Most of those levels' shifts are largely the band's own. No other host was checked, and so no oxide or nitride."], "members": [{"member": "F on a site of O", "HSE06": 17.5, "DD-r²SCAN": 17.1, "r²SCAN": 17.5}, {"member": "N on a site of O", "HSE06": 16.5, "DD-r²SCAN": 16.2, "r²SCAN": 16.6}], "agreement": {"margin": 0.7, "all methods": {"on_each_member's_sign": {"agree": 2, "disagree": 0}, "on_each_pair's_order": {"agree": 1, "disagree": 0}}, "DD-r²SCAN against HSE06": {"on_each_member's_sign": {"agree": 2, "disagree": 0}, "on_each_pair's_order": {"agree": 1, "disagree": 0}, "mean_difference": -0.35, "mean_absolute_difference_as_percent_of_the_mean_size": 2.1, "mean_absolute_difference_in_changes_between_members_as_percent_of_their_mean_size": 10.0}, "r²SCAN against HSE06": {"on_each_member's_sign": {"agree": 2, "disagree": 0}, "on_each_pair's_order": {"agree": 1, "disagree": 0}, "mean_difference": 0.05, "mean_absolute_difference_as_percent_of_the_mean_size": 0.3, "mean_absolute_difference_in_changes_between_members_as_percent_of_their_mean_size": 10.0}}}]}